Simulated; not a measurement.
{"series": "On GaF₃(01-12) with one added GaF₃ unit, one Ga atom takes 1 of a neutral base", "what_changes": "the ligand", "about": "These values are gathered from the members' own records, and the series may have further members that aren't given here. A pair of members is compared in the methods that have both. The methods disagree on it if two put it in opposite orders, each by more than any stated margin, and it's otherwise too close to tell if one is within that margin. Signs are counted likewise. A percentage is null where the mean size is within the margin. Agreement between methods doesn't show that they're right.", "quantities": [{"quantity": "the energy to take up the last ligand, in eV", "methods_and_checks": ["A model of a step in thermal atomic layer etching. Materials and reagents are varied systematically, so this pair needn't be a known or workable etch. Each value is the energy of its equation's right side less the left, so a large positive one is a very unfavourable step. What isn't in square brackets is a gas. Each gas is the one written molecule, though some would condense or form dimers, as those of Al and Ga do strongly. Plane-wave PAW DFT, with no zero-point terms. Learned potentials proposed the structures, r²SCAN+rVV10 converged them, and any other method is a single point on those. RPBE has no dispersion term, so can put a state that dispersion binds, as it does a large adsorbed molecule, far too high. This sort of step hasn't been checked against measurements on surfaces. With two or more ligands on the atom, one search alone can miss a far lower form. "], "members": [{"member": "NH₃", "note": "[surface] + NH₃ → [Ga with 1 NH₃].", "r²SCAN+rVV10": -1.79, "HSE06-D3(BJ)": -1.86, "rev-vdW-DF2": -1.85, "RPBE": -1.59, "ωB97M-V": -1.74}, {"member": "PMe₃", "note": "[surface] + PMe₃ → [Ga with 1 PMe₃]. PMe₃ is trimethylphosphine. By a learned potential, the surface with 1 PMe₃ on its Ga atom is metastable by about 1.5 eV.", "r²SCAN+rVV10": -2.07, "HSE06-D3(BJ)": -2.14, "rev-vdW-DF2": -2.08, "RPBE": -1.57, "ωB97M-V": -1.96}, {"member": "TMEDA", "note": "[surface] + TMEDA → [Ga with 1 TMEDA]. With 1 TMEDA, the Ga atom has moved 2.1 Å from its site. TMEDA is tetramethylethylenediamine.", "r²SCAN+rVV10": -3.19, "HSE06-D3(BJ)": -3.09, "rev-vdW-DF2": -3.07, "RPBE": -1.97, "ωB97M-V": -3.2}], "agreement": {"margin": 0.03, "all methods but RPBE": {"on_each_member's_sign": {"agree": 3, "disagree": 0}, "on_each_pair's_order": {"agree": 3, "disagree": 0}}, "all methods": {"on_each_member's_sign": {"agree": 3, "disagree": 0}, "on_each_pair's_order": {"agree": 2, "disagree": 0, "too_close_to_tell": 1}}, "HSE06-D3(BJ) against r²SCAN+rVV10": {"on_each_member's_sign": {"agree": 3, "disagree": 0}, "on_each_pair's_order": {"agree": 3, "disagree": 0}, "mean_difference": -0.0133, "mean_absolute_difference_as_percent_of_the_mean_size": 3.4, "mean_absolute_difference_in_changes_between_members_as_percent_of_their_mean_size": 12.1}, "rev-vdW-DF2 against r²SCAN+rVV10": {"on_each_member's_sign": {"agree": 3, "disagree": 0}, "on_each_pair's_order": {"agree": 3, "disagree": 0}, "mean_difference": 0.0167, "mean_absolute_difference_as_percent_of_the_mean_size": 2.7, "mean_absolute_difference_in_changes_between_members_as_percent_of_their_mean_size": 12.9}, "ωB97M-V against r²SCAN+rVV10": {"on_each_member's_sign": {"agree": 3, "disagree": 0}, "on_each_pair's_order": {"agree": 3, "disagree": 0}, "mean_difference": 0.05, "mean_absolute_difference_as_percent_of_the_mean_size": 2.4, "mean_absolute_difference_in_changes_between_members_as_percent_of_their_mean_size": 8.6}, "RPBE against r²SCAN+rVV10": {"on_each_member's_sign": {"agree": 3, "disagree": 0}, "on_each_pair's_order": {"agree": 2, "disagree": 0, "too_close_to_tell": 1}, "mean_difference": 0.64, "mean_absolute_difference_as_percent_of_the_mean_size": 27.2, "mean_absolute_difference_in_changes_between_members_as_percent_of_their_mean_size": 72.9}}}, {"quantity": "the energy for the atom to leave with its ligands, in eV", "methods_and_checks": ["A model of a step in thermal atomic layer etching. Materials and reagents are varied systematically, so this pair needn't be a known or workable etch. Each value is the energy of its equation's right side less the left, so a large positive one is a very unfavourable step. What isn't in square brackets is a gas. Each gas is the one written molecule, though some would condense or form dimers, as those of Al and Ga do strongly. Plane-wave PAW DFT, with no zero-point terms. Learned potentials proposed the structures, r²SCAN+rVV10 converged them, and any other method is a single point on those. RPBE has no dispersion term, so can put a state that dispersion binds, as it does a large adsorbed molecule, far too high. This sort of step hasn't been checked against measurements on surfaces. With two or more ligands on the atom, one search alone can miss a far lower form. "], "members": [{"member": "NH₃", "note": "[Ga with 1 NH₃] → [vacancy] + GaF₃(NH₃).", "r²SCAN+rVV10": 3.05, "HSE06-D3(BJ)": 2.69, "rev-vdW-DF2": 2.47, "RPBE": 1.23, "ωB97M-V": 2.88}, {"member": "PMe₃", "note": "[Ga with 1 PMe₃] → [vacancy] + GaF₃(PMe₃). By a learned potential, the surface with 1 PMe₃ on its Ga atom is metastable by about 1.5 eV.", "r²SCAN+rVV10": 3.22, "HSE06-D3(BJ)": 2.84, "rev-vdW-DF2": 2.59, "RPBE": 1.13, "ωB97M-V": 3.07}, {"member": "TMEDA", "note": "[Ga with 1 TMEDA] → [vacancy] + GaF₃(TMEDA). With 1 TMEDA, the Ga atom has moved 2.1 Å from its site.", "r²SCAN+rVV10": 3.83, "HSE06-D3(BJ)": 3.48, "rev-vdW-DF2": 3.2, "RPBE": 1.62, "ωB97M-V": 3.74}], "agreement": {"margin": 0.03, "all methods but RPBE": {"on_each_member's_sign": {"agree": 3, "disagree": 0}, "on_each_pair's_order": {"agree": 3, "disagree": 0}}, "all methods": {"on_each_member's_sign": {"agree": 3, "disagree": 0}, "on_each_pair's_order": {"agree": 2, "disagree": 1}}, "HSE06-D3(BJ) against r²SCAN+rVV10": {"on_each_member's_sign": {"agree": 3, "disagree": 0}, "on_each_pair's_order": {"agree": 3, "disagree": 0}, "mean_difference": -0.363, "mean_absolute_difference_as_percent_of_the_mean_size": 10.8, "mean_absolute_difference_in_changes_between_members_as_percent_of_their_mean_size": 3.8}, "rev-vdW-DF2 against r²SCAN+rVV10": {"on_each_member's_sign": {"agree": 3, "disagree": 0}, "on_each_pair's_order": {"agree": 3, "disagree": 0}, "mean_difference": -0.613, "mean_absolute_difference_as_percent_of_the_mean_size": 18.2, "mean_absolute_difference_in_changes_between_members_as_percent_of_their_mean_size": 6.4}, "ωB97M-V against r²SCAN+rVV10": {"on_each_member's_sign": {"agree": 3, "disagree": 0}, "on_each_pair's_order": {"agree": 3, "disagree": 0}, "mean_difference": -0.137, "mean_absolute_difference_as_percent_of_the_mean_size": 4.1, "mean_absolute_difference_in_changes_between_members_as_percent_of_their_mean_size": 10.3}, "RPBE against r²SCAN+rVV10": {"on_each_member's_sign": {"agree": 3, "disagree": 0}, "on_each_pair's_order": {"agree": 2, "disagree": 1}, "mean_difference": -2.04, "mean_absolute_difference_as_percent_of_the_mean_size": 60.6, "mean_absolute_difference_in_changes_between_members_as_percent_of_their_mean_size": 50.0}}}, {"quantity": "the energy of the whole removal from this site, in eV", "methods_and_checks": ["A model of a step in thermal atomic layer etching. Materials and reagents are varied systematically, so this pair needn't be a known or workable etch. Each value is the energy of its equation's right side less the left, so a large positive one is a very unfavourable step. What isn't in square brackets is a gas. Each gas is the one written molecule, though some would condense or form dimers, as those of Al and Ga do strongly. Plane-wave PAW DFT, with no zero-point terms. Learned potentials proposed the structures, r²SCAN+rVV10 converged them, and any other method is a single point on those. RPBE has no dispersion term, so can put a state that dispersion binds, as it does a large adsorbed molecule, far too high. This sort of step hasn't been checked against measurements on surfaces. With two or more ligands on the atom, one search alone can miss a far lower form. "], "members": [{"member": "NH₃", "note": "[surface] + NH₃ → [vacancy] + GaF₃(NH₃).", "r²SCAN+rVV10": 1.27, "HSE06-D3(BJ)": 0.83, "rev-vdW-DF2": 0.61, "RPBE": -0.36, "ωB97M-V": 1.14}, {"member": "PMe₃", "note": "[surface] + PMe₃ → [vacancy] + GaF₃(PMe₃).", "r²SCAN+rVV10": 1.15, "HSE06-D3(BJ)": 0.7, "rev-vdW-DF2": 0.51, "RPBE": -0.44, "ωB97M-V": 1.11}, {"member": "TMEDA", "note": "[surface] + TMEDA → [vacancy] + GaF₃(TMEDA).", "r²SCAN+rVV10": 0.64, "HSE06-D3(BJ)": 0.38, "rev-vdW-DF2": 0.13, "RPBE": -0.34, "ωB97M-V": 0.54}], "agreement": {"margin": 0.03, "all methods but RPBE": {"on_each_member's_sign": {"agree": 3, "disagree": 0}, "on_each_pair's_order": {"agree": 2, "disagree": 0, "too_close_to_tell": 1}}, "all methods": {"on_each_member's_sign": {"agree": 0, "disagree": 3}, "on_each_pair's_order": {"agree": 0, "disagree": 1, "too_close_to_tell": 2}}, "HSE06-D3(BJ) against r²SCAN+rVV10": {"on_each_member's_sign": {"agree": 3, "disagree": 0}, "on_each_pair's_order": {"agree": 3, "disagree": 0}, "mean_difference": -0.383, "mean_absolute_difference_as_percent_of_the_mean_size": 37.6, "mean_absolute_difference_in_changes_between_members_as_percent_of_their_mean_size": 30.2}, "rev-vdW-DF2 against r²SCAN+rVV10": {"on_each_member's_sign": {"agree": 3, "disagree": 0}, "on_each_pair's_order": {"agree": 3, "disagree": 0}, "mean_difference": -0.603, "mean_absolute_difference_as_percent_of_the_mean_size": 59.2, "mean_absolute_difference_in_changes_between_members_as_percent_of_their_mean_size": 23.8}, "ωB97M-V against r²SCAN+rVV10": {"on_each_member's_sign": {"agree": 3, "disagree": 0}, "on_each_pair's_order": {"agree": 2, "disagree": 0, "too_close_to_tell": 1}, "mean_difference": -0.09, "mean_absolute_difference_as_percent_of_the_mean_size": 8.8, "mean_absolute_difference_in_changes_between_members_as_percent_of_their_mean_size": 14.3}, "RPBE against r²SCAN+rVV10": {"on_each_member's_sign": {"agree": 0, "disagree": 3}, "on_each_pair's_order": {"agree": 1, "disagree": 1, "too_close_to_tell": 1}, "mean_difference": -1.4, "mean_absolute_difference_as_percent_of_the_mean_size": 137.3, "mean_absolute_difference_in_changes_between_members_as_percent_of_their_mean_size": 103.2}}}, {"quantity": "the energy of the whole removal from the bulk crystal, in eV", "methods_and_checks": ["A model of a step in thermal atomic layer etching. Materials and reagents are varied systematically, so this pair needn't be a known or workable etch. Each value is the energy of its equation's right side less the left, so a large positive one is a very unfavourable step. What isn't in square brackets is a gas. Each gas is the one written molecule, though some would condense or form dimers, as those of Al and Ga do strongly. Plane-wave PAW DFT, with no zero-point terms. Learned potentials proposed the structures, r²SCAN+rVV10 converged them, and any other method is a single point on those. RPBE has no dispersion term, so can put a state that dispersion binds, as it does a large adsorbed molecule, far too high. This sort of step hasn't been checked against measurements on surfaces. With two or more ligands on the atom, one search alone can miss a far lower form. "], "members": [{"member": "NH₃", "note": "[Ga's share of the crystal] + NH₃ → GaF₃(NH₃).", "r²SCAN+rVV10": 1.19, "HSE06-D3(BJ)": 0.87, "rev-vdW-DF2": 0.67, "RPBE": -0.16, "ωB97M-V": 1.09}, {"member": "PMe₃", "note": "[Ga's share of the crystal] + PMe₃ → GaF₃(PMe₃).", "r²SCAN+rVV10": 1.08, "HSE06-D3(BJ)": 0.74, "rev-vdW-DF2": 0.57, "RPBE": -0.25, "ωB97M-V": 1.06}, {"member": "TMEDA", "note": "[Ga's share of the crystal] + TMEDA → GaF₃(TMEDA).", "r²SCAN+rVV10": 0.56, "HSE06-D3(BJ)": 0.43, "rev-vdW-DF2": 0.19, "RPBE": -0.15, "ωB97M-V": 0.49}], "agreement": {"margin": 0.03, "all methods but RPBE": {"on_each_member's_sign": {"agree": 3, "disagree": 0}, "on_each_pair's_order": {"agree": 2, "disagree": 0, "too_close_to_tell": 1}}, "all methods": {"on_each_member's_sign": {"agree": 0, "disagree": 3}, "on_each_pair's_order": {"agree": 0, "disagree": 1, "too_close_to_tell": 2}}, "HSE06-D3(BJ) against r²SCAN+rVV10": {"on_each_member's_sign": {"agree": 3, "disagree": 0}, "on_each_pair's_order": {"agree": 3, "disagree": 0}, "mean_difference": -0.263, "mean_absolute_difference_as_percent_of_the_mean_size": 27.9, "mean_absolute_difference_in_changes_between_members_as_percent_of_their_mean_size": 33.3}, "rev-vdW-DF2 against r²SCAN+rVV10": {"on_each_member's_sign": {"agree": 3, "disagree": 0}, "on_each_pair's_order": {"agree": 3, "disagree": 0}, "mean_difference": -0.467, "mean_absolute_difference_as_percent_of_the_mean_size": 49.5, "mean_absolute_difference_in_changes_between_members_as_percent_of_their_mean_size": 23.8}, "ωB97M-V against r²SCAN+rVV10": {"on_each_member's_sign": {"agree": 3, "disagree": 0}, "on_each_pair's_order": {"agree": 2, "disagree": 0, "too_close_to_tell": 1}, "mean_difference": -0.0633, "mean_absolute_difference_as_percent_of_the_mean_size": 6.7, "mean_absolute_difference_in_changes_between_members_as_percent_of_their_mean_size": 12.7}, "RPBE against r²SCAN+rVV10": {"on_each_member's_sign": {"agree": 0, "disagree": 3}, "on_each_pair's_order": {"agree": 1, "disagree": 1, "too_close_to_tell": 1}, "mean_difference": -1.13, "mean_absolute_difference_as_percent_of_the_mean_size": 119.8, "mean_absolute_difference_in_changes_between_members_as_percent_of_their_mean_size": 101.6}}}]}